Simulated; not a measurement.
{"title": "Diffusion of Si through TaC, as an interstitial", "series": ["Guests in TaC, between the sites", "Si in conducting carbides, between the sites"], "method": "Plane-wave PAW DFT in our DFT code, in a neutral periodic cell of the ideal crystal, of fixed size, at 0 K, with no zero-point energy or spin–orbit coupling. The learned potential PET-OMat-S 1.0 proposed starting structures, and gives none of the values. r²SCAN relaxed them with quicker settings: a 2×2×2 k-mesh, a smearing of 0.2 eV, coarser grids, larger cores for a host's late metals, and plane waves that fade out around 390 eV. r²SCAN's energies are single points at those structures, on a 5×5×5 mesh (interpolated from a coarser one) with that cutoff at 390 eV and a search for lower electronic and magnetic states, and are extrapolated from a smearing of 0.1 eV to none. PBEsol, RPBE and optB86b-vdW gave single points on the coarse mesh, with spin only where r²SCAN has moments and with those structures stretched to each one's own lattice, and take r²SCAN's correction for the mesh. HSE06 did likewise at r²SCAN's lattice, for r²SCAN's lowest form and highest saddle alone, though a hybrid on so coarse a mesh is unreliable in a conductor. Tantalum has 13 valence electrons.", "search": "The potential found 7 forms and tried 51 paths between them. r²SCAN then made 13 relaxations, screened the saddles that could matter by single points, and made 4 climbing-image elastic bands, from bent starts. No saddle's vibrations were calculated. The search lets the guest push out a host atom that stays near, but adds no other defect to the ideal crystal. This is diffusion through the perfect lattice, while in a real film grain boundaries are often much faster.", "definitions": "The migration barrier is the highest saddle of the lowest path found on which the guest can travel without end, over the defect's lowest form. The highest saddle over the guest's own element is the solution energy plus the barrier. The guest comes from diamond-cubic Si. The host's formation energy takes its carbon from diamond. A relaxation volume is by how much the defect would swell a free crystal, and directions are on the conventional cell's three axes.", "known_errors": "Interstitials' barriers in compounds haven't been checked against measurements. In tests, a final mesh 1.6 times as dense moved 9 barriers by 0.01 eV on average (0.4% of their size, and 0.03 eV at most), and 21 vacancies' formation energies by 0.03 eV on average (1.4% of their size, and 0.13 eV at most). Cells of twice the size moved 14 barriers by 0.09 eV on average (3.0% of their size, and 0.39 eV at most), and 12 vacancies' formation energies by 0.07 eV on average (2.3% of their size, and 0.29 eV at most). VASP in our DFT code's place moved 7 barriers by 0.01 eV on average (0.3% of their size, and 0.02 eV at most), and 4 vacancies' formation energies by 0.01 eV on average (0.3% of their size, and 0.02 eV at most). The search can miss a lower path or form. Of 53 routes that a test searched again, twice as hard and with other potentials, 4 ended with a saddle or a resting form over 0.1 eV lower, and 2 with one that much higher, by up to 23% of the barrier. ", "host": {"name": "TaC", "structure": "rock salt", "space_group": "Fm-3m (225)", "r²SCAN lattice constants, Å": [4.462, 4.462, 4.462], "r²SCAN bulk modulus, GPa": 336, "supercell": "128 sites, at least 12.62 Å from their images", "formation energy, eV per atom": {"r²SCAN": -0.74, "PBEsol": -0.68, "RPBE": -0.65, "optB86b-vdW": -0.7}, "r²SCAN mean Bader charges, e": {"Ta": 2.01, "C": -2.01}, "r²SCAN chemical potentials, in eV from the pure elements'": {"Ta-rich (where C vacancies cost nothing)": {"Ta": -0.85, "C": -0.63}, "C-rich": {"Ta": -1.48, "C": 0.0}}}, "values": {"migration barrier, eV": {"r²SCAN": 3.04, "PBEsol": 3.01, "RPBE": 2.85, "optB86b-vdW": 2.91, "HSE06": 3.11}, "solution energy, eV": {"r²SCAN": 7.43, "PBEsol": 7.27, "RPBE": 7.25, "optB86b-vdW": 7.36}, "highest saddle over the guest's own element, eV": {"r²SCAN": 10.47, "PBEsol": 10.28, "RPBE": 10.09, "optB86b-vdW": 10.26}, "directions": "That barrier is for travel in all three dimensions.", "agreement": "r²SCAN, PBEsol, RPBE and optB86b-vdW put the migration barrier from 2.85 to 3.04 eV, a spread of 6% of r²SCAN's value."}, "rates": {"about": "Each is log₁₀ of a rate in s⁻¹, as ν exp(−E/kT) with that functional's energy. ν is 10 THz, the frequency in a sine-shaped well of the limiting hop's r²SCAN height, length and mass. That leaves out the entropy and the number of equivalent hops, which can add two or more decades, and an error of 0.1 eV is 0.75 decades at 400 °C.", "one interstitial's passages over the highest saddle": {"100 °C": {"r²SCAN": -28.0, "PBEsol": -27.7, "RPBE": -25.4, "optB86b-vdW": -26.2}, "400 °C": {"r²SCAN": -9.7, "PBEsol": -9.5, "RPBE": -8.3, "optB86b-vdW": -8.7}, "800 °C": {"r²SCAN": -1.3, "PBEsol": -1.1, "RPBE": -0.4, "optB86b-vdW": -0.6}}}, "the lowest form, in r²SCAN": {"form": "The guest lies off the sites, 1.93 Å from the nearest.", "guest's nearest atoms' distances, Å": {"C": [1.85, 1.85, 1.85, 1.85], "Ta": [2.35, 2.35, 2.35, 2.35]}, "guest's Bader charge, e": 2.58, "guest's Bader volume, Å³": 3.7, "guest's moment, μB": 0.0, "relaxation volume, Å³": 17.2, "atoms around the guest (x y z from it, Å)": "C -1.07 -1.07 -1.07; C 1.07 1.07 -1.07; C -1.07 1.07 1.07; C 1.07 -1.07 1.07; Ta 1.35 1.35 1.35; Ta -1.36 1.35 -1.36; Ta -1.36 -1.36 1.35; Ta 1.35 -1.36 -1.36"}, "the highest saddle, in r²SCAN": {"on a hop in which": "the guest moves 2.23 Å", "guest's nearest atoms' distances, Å": {"C": [1.75, 1.75], "Ta": [2.16]}, "guest's Bader charge, e": 2.27, "guest's Bader volume, Å³": 5.1, "guest's moment, μB": 0.0, "relaxation volume, Å³": 20.4, "atoms around the guest (x y z from it, Å)": "C 0.90 0.01 -1.50; C -1.50 0.01 0.90; Ta 1.53 0.00 1.53; Ta -1.63 0.01 -1.63; C 0.92 2.08 0.92; C 0.93 -2.08 0.93; Ta 0.92 -2.29 -1.37; Ta -1.37 -2.29 0.92; Ta 0.92 2.30 -1.37; Ta -1.37 2.30 0.92; C -1.35 -2.21 -1.35; C -1.36 2.23 -1.36; Ta 3.22 0.01 -1.37; Ta -1.37 0.01 3.22"}, "path": {"about": "Energies here are r²SCAN's with the quicker settings, over form A, which is the lowest with the final ones. These hops can be repeated without end, and each round advances the guest by 2.23 Å along [0 1 0] on average.", "forms": {"A": {"energy, eV": 0.0, "form": "The guest lies off the sites, 1.93 Å from the nearest."}}, "hops": [{"from": "A", "to": "A", "in which": "the guest moves 2.23 Å", "top, eV": 2.97}]}, "run_times": ["r²SCAN relaxation of the perfect supercell, in our DFT code (128 atoms): 65 s on 16 vCPUs (AMD EPYC).", "r²SCAN single points at the full cutoff, on the fine mesh with a search for lower electronic states, and on the coarse mesh, in our DFT code, 3 runs (128 to 129 atoms): 524 to 639 s each on 16 vCPUs (AMD EPYC).", "single points in PBEsol, RPBE, optB86b-vdW, in our DFT code, 2 runs (128 to 129 atoms): 100 to 336 s each on 8 vCPUs (AMD EPYC).", "relaxations of a reference crystal or molecule in each functional, in our DFT code, 8 runs (1 to 8 atoms): 4 to 12 s each on 8 vCPUs (AMD EPYC).", "a search for forms and paths with the learned potential PET-OMat-S 1.0, which only proposes structures (129 atoms): 576 s on 8 vCPUs (Intel Xeon).", "a stretch of the search for the lowest path, which is many r²SCAN relaxations and elastic bands, in our DFT code (129 atoms): 2,562 s on 16 vCPUs (AMD EPYC).", "single points in HSE06, in our DFT code (129 atoms): 39 s on one H200."]}